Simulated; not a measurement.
{"subject": "Diffusion of B along the coherent interface of Rh(111) with Ru(0001)", "series": ["Solutes and the host's own atoms diffusing along the coherent interface of Rh(111) with Ru(0001), in which the moving element changes", "Diffusion of B along interfaces of Rh (fcc), in which the liner or cap changes"], "method": "Plane-wave PAW r²SCAN, at a cutoff of 450 eV, with no spin–orbit coupling, zero-point energy, tunnelling or entropy. The periodic cell has 132 sites and one defect, 9.3 Å from its images. Its size is fixed, as are the atoms at its second interface, 15.4 Å away through the Rh and 8.5 Å on the other side. The perfect crystal's cell has 108 sites, and meshes that are about as dense. A learned potential proposed the defect's forms and the hops between them, some of several atoms at once, from 4.5 Å into the Rh, where heights are negative, to 1.0 Å beyond the interface. The guest wasn't tried on the sites of the Ru or inside that, where it may lie lower. An optimiser of ours then relaxed on r²SCAN's forces the forms that might be lowest, and the forms and saddles of the lowest routes, aiming at 0.03 eV/Å, on 6 k-points and with a Gaussian smearing of 0.25 eV. Those runs had no spin. Hops in which atoms pass from site to site in a ring round the cell were left out. Each relaxed hop was traced from end to end, in steps that move no atom by more than about 1 Å, so a short one may have no points but its ends and its top. No frequencies were calculated. Each energy is a single point on 33 k-points, with a search for lower electronic states, extrapolated from a smearing of 0.15 eV. There the program solves a few k-points and interpolates to the rest, and the search's trials take a coarser mesh. The other methods are such single points on r²SCAN's deciding structures, on 33 k-points, scaled to their own volume of Rh: PBEsol (360 eV, lengths × 0.9943) and RPBE (360 eV, lengths × 1.0142). Lengths, charges and moments are r²SCAN's. A route is a chain of hops that carries B on without end, at least partly along the named direction, and its migration barrier is its highest point over that defect's lowest form. Each activation energy counts from the lowest state in its own cell, so where the interface binds the mover it can have a higher one than the crystal and still carry more. An activation energy adds the cost of forming that defect from the lowest state of B in the same cell, with the host's atoms taken from or given to the perfect crystal. B was made to travel only as an interstitial.", "known_errors": "In random cases without a gap, a second search, twice as hard and on another potential, changed the easiest direction's value by 0.03 eV on average (2% of the mean value), and by over 0.1 eV in 4 of 32, and the other direction's by 0.02 eV on average (1% of the mean value), and by over 0.1 eV in 3 of 32. In tests, mostly of metals' grain boundaries, a new search in a cell of about twice the area changed the easiest direction's value by 0.15 eV on average (8% of the mean value), and by over 0.1 eV in 7 of 12, and the other direction's by 0.13 eV on average (6% of the mean value), and by over 0.1 eV in 3 of 11. One ordered boundary or interface at 0 K isn't a real one, which is more disordered and has many routes.", "lab_check": "This sort missed its lab check, of activation energies along wires' interfaces. Differences between liners or caps were off by 0.39 eV, or 128% of their measured size. Real liners and caps are often amorphous, and ours are crystals.", "clean_interface": {"method": "r²SCAN", "surface_cells_of_wire_and_partner": [1, 1], "angle_between_their_shortest_lattice_vectors_deg": 0.0, "wire_strain_percent": 0, "partner_principal_strains_percent": [-0.6, -0.6], "wire_thickness_A": 15.4, "partner_thickness_A": 8.5, "wire_atoms_in_a_full_layer": 12, "wire_atoms_added_at_the_interface": 0, "wires_outer_layers": [{"atoms": 12, "spacing_from_the_partners_first_layer_A": 2.16}], "pairs_across_the_interface": {"Rh-Ru": {"shortest_A": 2.66, "within_3.46_A": {"pairs_per_nm2": 48.0, "mean_A": 2.66}}}, "work_of_separation_J_m2": 5.1, "work_of_parting_one_layer_within_the_wire_J_m2": 4.34, "found_by": "learned potentials' searches over translations and the number of the wire's atoms, with the lowest forms relaxed in r²SCAN. The orientation and termination were chosen, and the interface was kept sharp."}, "in_the_perfect_crystal": [{"defect": "B on a site", "searched": {"PET-MAD": {"starts": 5, "forms": 1}, "r²SCAN": {"forms": 1}}, "forms": [{"form": "A", "B": {"neighbours_A": {"Rh": [2.03, 2.03, 2.03, 2.03]}, "next_atom_beyond_those_A": 2.49, "Voronoi_volume_A3": 12.1, "from_the_nearest_Rh_site_A": 1.3, "Bader_charge_e": 0.33}, "over_the_lowest_form_eV": {"r²SCAN": 0.0}}], "lowest_form_over_the_lowest_state_of_B_here_eV": {"r²SCAN": 1.23, "PBEsol": 1.35, "RPBE": 1.25}}, {"defect": "B as an interstitial", "searched": {"PET-MAD": {"starts": 23, "forms": 2, "paths": 8}, "r²SCAN": {"forms": 2, "paths": 1, "further_tops_looked_at": 4}}, "forms": [{"form": "A", "B": {"neighbours_A": {"Rh": [2.03, 2.03, 2.03, 2.03, 2.03, 2.03]}, "next_atom_beyond_those_A": 3.32, "Voronoi_volume_A3": 8.3, "Bader_charge_e": 0.31}, "over_the_lowest_form_eV": {"r²SCAN": 0.0}}], "lowest_form_over_the_lowest_state_of_B_here_eV": {"r²SCAN": 0.0, "PBEsol": 0.0, "RPBE": 0.0}, "main_hops": [{"hop": 1, "between_forms": ["A", "A"], "atoms_that_move_A": [["B", 2.69]], "B_at_the_top": {"neighbours_A": {"Rh": [1.88, 1.88, 1.88, 1.98]}, "next_atom_beyond_those_A": 2.97, "Voronoi_volume_A3": 10.0, "Bader_charge_e": 0.87}, "top_over_its_two_ends_eV": {"r²SCAN": [2.17, 2.17]}, "top_over_the_lowest_form_eV": {"r²SCAN": 2.17}}], "lowest_route_in_any_direction": {"hops_in_a_repeat": 1, "repeat_A": 2.69, "highest_hop": 1, "migration_barrier_eV": {"r²SCAN": 2.17, "PBEsol": 2.31, "RPBE": 2.04}}}], "at_the_interface": [{"defect": "B on a site", "searched": {"PET-MAD": {"starts": 10, "forms": 2}, "r²SCAN": {"forms": 2}}, "forms": [{"form": "A", "B": {"height_A": -4.06, "neighbours_A": {"Rh": [2.03, 2.03, 2.03, 2.04]}, "next_atom_beyond_those_A": 2.51, "Voronoi_volume_A3": 12.2, "from_the_nearest_Rh_site_A": 1.29, "Bader_charge_e": 0.33}, "over_the_lowest_form_eV": {"r²SCAN": 0.0}}], "lowest_form_over_the_lowest_state_of_B_here_eV": {"r²SCAN": 1.28, "PBEsol": 1.39, "RPBE": 1.31}}, {"defect": "B as an interstitial", "searched": {"PET-MAD": {"starts": 69, "forms": 6, "paths": 58}, "r²SCAN": {"forms": 4, "paths": 2, "further_tops_looked_at": 10}}, "forms": [{"form": "A", "B": {"height_A": -2.23, "neighbours_A": {"Rh": [2.02, 2.02, 2.02, 2.04, 2.04, 2.04]}, "next_atom_beyond_those_A": 3.31, "Voronoi_volume_A3": 8.4, "Bader_charge_e": 0.28}, "over_the_lowest_form_eV": {"r²SCAN": 0.0}}, {"form": "B", "B": {"height_A": -4.4, "neighbours_A": {"Rh": [2.02, 2.02, 2.02, 2.03, 2.03, 2.03]}, "next_atom_beyond_those_A": 3.31, "Voronoi_volume_A3": 8.3, "Bader_charge_e": 0.31}, "over_the_lowest_form_eV": {"r²SCAN": 0.02}}], "lowest_form_over_the_lowest_state_of_B_here_eV": {"r²SCAN": 0.0, "PBEsol": 0.0, "RPBE": 0.0}, "main_hops": [{"hop": 1, "between_forms": ["B", "B"], "atoms_that_move_A": [["B", 2.69]], "B_at_the_top": {"height_A": -4.01, "neighbours_A": {"Rh": [1.86, 1.89, 1.9, 1.98]}, "next_atom_beyond_those_A": 2.94, "Voronoi_volume_A3": 10.0, "Bader_charge_e": 0.86}, "top_over_its_two_ends_eV": {"r²SCAN": [2.06, 2.06]}, "top_over_the_lowest_form_eV": {"r²SCAN": 2.08}}], "lowest_route_along_[-101]": {"hops_in_a_repeat": 1, "repeat_A": {"[-101]": 2.69, "[1-21]": 0.0}, "highest_hop": 1, "migration_barrier_eV": {"r²SCAN": 2.08, "PBEsol": 2.24, "RPBE": 1.95}}, "lowest_route_along_[1-21]": {"hops_in_a_repeat": 1, "repeat_A": {"[-101]": 1.34, "[1-21]": 2.33}, "highest_hop": 1, "migration_barrier_eV": {"r²SCAN": 2.08, "PBEsol": 2.24, "RPBE": 1.95}}}], "result": {"in the perfect crystal": {"carried_in_r²SCAN_by": "B as an interstitial", "activation_energy_eV": {"r²SCAN": 2.17, "PBEsol": 2.31, "RPBE": 2.04}}, "along [-101]": {"carried_in_r²SCAN_by": "B as an interstitial", "activation_energy_eV": {"r²SCAN": 2.08, "PBEsol": 2.24, "RPBE": 1.95}}, "along [1-21]": {"carried_in_r²SCAN_by": "B as an interstitial", "activation_energy_eV": {"r²SCAN": 2.08, "PBEsol": 2.24, "RPBE": 1.95}}, "segregation_energy_eV_negative_if_bound": {"r²SCAN": -0.07, "PBEsol": -0.07, "RPBE": -0.08}, "easiest_top_over_the_lowest_state_in_the_perfect_crystal_eV": {"r²SCAN": 2.01, "PBEsol": 2.18, "RPBE": 1.87}, "easiest_direction_less_the_perfect_crystal_eV": {"r²SCAN": -0.09, "PBEsol": -0.06, "RPBE": -0.09}, "agreement": "The methods agree on the sign. In r²SCAN, PBEsol and RPBE the activation energy is lower along the interface. They span 0.03 eV, or 33% of the largest.", "with_the_segregation_energy_counted": {"about": "That difference plus the segregation energy is the change in the activation energy of the flux of B, while it's dilute and in equilibrium with the perfect crystal. A strongly bound one soon fills its sites, and then gains less.", "easiest_direction_less_the_perfect_crystal_eV": {"r²SCAN": -0.16, "PBEsol": -0.13, "RPBE": -0.18}, "agreement": "The methods agree on the sign. In r²SCAN, PBEsol and RPBE that flux has a lower activation energy along the interface. They span 0.05 eV, or 28% of the largest."}, "log10_rates": {"about": "The common logarithm of (kT/h) exp(−E/kT), per second, with that activation energy as E. The prefactor is assumed, and entropies and correlation are left out, so it may be off by a few powers of ten.", "at_100_C": {"easiest direction": {"r²SCAN": -15.2, "PBEsol": -17.4, "RPBE": -13.4, "spread": 4.0}, "perfect crystal": {"r²SCAN": -16.4, "PBEsol": -18.3, "RPBE": -14.7, "spread": 3.6}}, "at_400_C": {"easiest direction": {"r²SCAN": -2.4, "PBEsol": -3.6, "RPBE": -1.5, "spread": 2.1}, "perfect crystal": {"r²SCAN": -3.1, "PBEsol": -4.1, "RPBE": -2.1, "spread": 2.0}}}}, "structures": {"of": "B as an interstitial, at the interface, relaxed in r²SCAN", "cell_A": [[8.0618, 4.6545, 0.0], [-8.0618, 4.6545, 0.0], [1.3436, -0.7757, 23.9322]], "interface_at_z_A": 11.97, "symbols": "Rh Ru Rh Ru Rh Ru Rh Ru Rh Ru Rh Ru Rh Ru Rh Ru Rh Ru Rh Ru Rh Ru Rh Ru Rh Rh Rh Rh Rh Rh Ru Ru Ru Rh Rh Rh Rh Rh Rh Ru Ru Ru Rh Rh Rh Rh Rh Rh Ru Ru Ru Rh Rh Rh Rh Rh Rh Ru Ru Ru Rh Rh Rh Rh Rh Rh Ru Ru Ru Rh Rh Rh Rh Rh Rh Ru Ru Ru Rh Rh Rh Rh Rh Rh Ru Ru Ru Rh Rh Rh Rh Rh Rh Ru Ru Ru Rh Rh Rh Rh Rh Rh Ru Ru Ru Rh Rh Rh Rh Rh Rh Ru Ru Ru Rh Rh Rh Rh Rh Rh Ru Ru Ru Rh Rh Rh Rh Rh Rh Ru Ru Ru B", "lowest_form_A": [[-4.04, 3.88, 21.58], [-1.35, 2.33, 19.42], [-5.38, 6.21, 21.58], [-2.7, 4.66, 19.42], [-0.01, 1.56, 21.58], [2.68, 0.0, 19.42], [-1.35, 3.88, 21.58], [1.33, 2.33, 19.42], [-2.7, 6.21, 21.58], [-0.01, 4.66, 19.42], [1.33, 3.88, 21.58], [4.02, 2.33, 19.42], [-0.01, 6.21, 21.58], [2.68, 4.66, 19.42], [-1.35, 8.54, 21.58], [1.33, 6.99, 19.42], [4.02, 3.88, 21.58], [6.71, 2.33, 19.42], [2.68, 6.21, 21.58], [5.36, 4.66, 19.42], [1.33, 8.54, 21.58], [4.02, 6.99, 19.42], [5.36, 6.21, 21.58], [8.05, 4.66, 19.42], [-2.7, 3.11, 23.81], [-2.7, 3.11, 2.06], [-1.36, 2.33, 4.25], [-4.05, 3.88, 6.43], [-2.7, 3.09, 8.65], [-1.36, 2.33, 10.88], [-4.03, 3.89, 13.06], [-1.35, 2.33, 15.17], [-4.04, 3.88, 17.31], [-4.04, 5.44, 23.81], [-4.04, 5.44, 2.06], [-2.7, 4.66, 4.25], [-5.38, 6.21, 6.41], [-3.95, 5.38, 8.57], [-2.68, 4.65, 10.89], [-5.38, 6.22, 13.08], [-2.69, 4.66, 15.18], [-5.38, 6.21, 17.31], [1.33, 0.78, 23.81], [1.33, 0.78, 2.06], [2.68, 0.0, 4.24], [-0.02, 1.57, 6.43], [1.25, 0.73, 8.57], [2.68, -0.09, 10.94], [-0.02, 1.55, 13.06], [2.68, 0.0, 15.18], [-0.01, 1.56, 17.31], [-0.01, 3.11, 23.81], [-0.01, 3.11, 2.06], [1.33, 2.34, 4.24], [-1.36, 3.89, 6.44], [-0.03, 3.12, 8.63], [1.25, 2.38, 10.94], [-1.35, 3.89, 13.06], [1.33, 2.33, 15.18], [-1.35, 3.89, 17.31], [-1.35, 5.44, 23.81], [-1.35, 5.44, 2.06], [-0.01, 4.66, 4.25], [-2.69, 6.22, 6.43], [-1.34, 5.44, 8.65], [-0.01, 4.67, 10.88], [-2.69, 6.21, 13.06], [-0.01, 4.66, 15.17], [-2.7, 6.22, 17.31], [2.68, 3.11, 23.81], [2.68, 3.11, 2.06], [4.02, 2.34, 4.24], [1.32, 3.89, 6.43], [2.68, 3.21, 8.57], [4.11, 2.38, 10.94], [1.34, 3.9, 13.06], [4.02, 2.33, 15.18], [1.33, 3.89, 17.31], [1.33, 5.44, 23.81], [1.33, 5.43, 2.06], [2.68, 4.66, 4.25], [-0.01, 6.21, 6.44], [1.32, 5.44, 8.65], [2.68, 4.69, 10.89], [-0.01, 6.22, 13.06], [2.68, 4.66, 15.18], [-0.01, 6.21, 17.31], [-0.01, 7.76, 23.81], [-0.01, 7.76, 2.06], [1.33, 6.98, 4.25], [-1.35, 8.54, 6.44], [-0.01, 7.75, 8.65], [1.32, 6.98, 10.89], [-1.35, 8.54, 13.06], [1.33, 6.99, 15.17], [-1.35, 8.54, 17.31], [5.36, 3.11, 23.81], [5.37, 3.11, 2.06], [6.71, 2.33, 4.25], [4.03, 3.89, 6.43], [5.39, 3.12, 8.63], [6.72, 2.32, 10.88], [4.02, 3.9, 13.06], [6.71, 2.33, 15.17], [4.02, 3.89, 17.31], [4.02, 5.44, 23.81], [4.02, 5.43, 2.06], [5.37, 4.66, 4.25], [2.68, 6.21, 6.44], [4.04, 5.44, 8.65], [5.36, 4.67, 10.88], [2.68, 6.21, 13.06], [5.36, 4.66, 15.17], [2.68, 6.22, 17.31], [2.68, 7.76, 23.81], [2.68, 7.76, 2.06], [4.02, 6.98, 4.25], [1.34, 8.53, 6.43], [2.68, 7.74, 8.63], [4.03, 6.98, 10.88], [1.32, 8.54, 13.06], [4.02, 6.99, 15.17], [1.34, 8.54, 17.31], [6.71, 5.44, 23.81], [6.71, 5.44, 2.06], [8.05, 4.66, 4.25], [5.36, 6.21, 6.44], [6.7, 5.44, 8.65], [8.03, 4.65, 10.89], [5.37, 6.22, 13.06], [8.05, 4.66, 15.18], [5.37, 6.21, 17.31], [2.68, 1.56, 9.74]], "top_of_the_easiest_route_A": [[-4.04, 3.88, 21.58], [-1.35, 2.33, 19.42], [-5.38, 6.21, 21.58], [-2.7, 4.66, 19.42], [-0.01, 1.56, 21.58], [2.68, 0.0, 19.42], [-1.35, 3.88, 21.58], [1.33, 2.33, 19.42], [-2.7, 6.21, 21.58], [-0.01, 4.66, 19.42], [1.33, 3.88, 21.58], [4.02, 2.33, 19.42], [-0.01, 6.21, 21.58], [2.68, 4.66, 19.42], [-1.35, 8.54, 21.58], [1.33, 6.99, 19.42], [4.02, 3.88, 21.58], [6.71, 2.33, 19.42], [2.68, 6.21, 21.58], [5.36, 4.66, 19.42], [1.33, 8.54, 21.58], [4.02, 6.99, 19.42], [5.36, 6.21, 21.58], [8.05, 4.66, 19.42], [-2.69, 3.11, 23.8], [-2.69, 3.1, 2.04], [-1.35, 2.33, 4.26], [-4.0, 3.86, 6.1], [-2.6, 3.06, 8.72], [-1.35, 2.33, 10.93], [-4.04, 3.89, 13.07], [-1.36, 2.34, 15.18], [-4.04, 3.89, 17.31], [-4.04, 5.43, 23.8], [-4.03, 5.43, 2.04], [-2.63, 4.69, 4.17], [-5.38, 6.2, 6.46], [-4.01, 5.65, 8.79], [-2.7, 4.66, 10.93], [-5.4, 6.22, 13.08], [-2.7, 4.66, 15.18], [-5.39, 6.22, 17.31], [1.33, 0.78, 23.8], [1.33, 0.78, 2.04], [2.65, 0.02, 4.18], [0.0, 1.55, 6.46], [1.33, 0.78, 8.66], [2.66, 0.01, 10.93], [-0.01, 1.56, 13.07], [2.67, 0.01, 15.18], [-0.01, 1.56, 17.31], [-0.0, 3.11, 23.8], [-0.0, 3.1, 2.06], [1.34, 2.33, 4.26], [-1.33, 3.89, 6.44], [0.0, 3.1, 8.65], [1.33, 2.33, 10.9], [-1.36, 3.89, 13.07], [1.33, 2.34, 15.18], [-1.36, 3.89, 17.31], [-1.35, 5.43, 23.8], [-1.33, 5.44, 2.03], [0.01, 4.66, 4.25], [-2.68, 6.21, 6.45], [-1.35, 5.44, 8.65], [-0.02, 4.66, 10.9], [-2.7, 6.22, 13.08], [-0.01, 4.66, 15.18], [-2.7, 6.22, 17.31], [2.68, 3.11, 23.81], [2.68, 3.1, 2.06], [4.03, 2.32, 4.26], [1.34, 3.88, 6.45], [2.66, 3.14, 8.66], [4.01, 2.37, 10.97], [1.33, 3.89, 13.06], [4.02, 2.34, 15.18], [1.33, 3.89, 17.32], [1.34, 5.44, 23.8], [1.34, 5.43, 2.06], [2.68, 4.64, 4.25], [0.0, 6.21, 6.46], [1.3, 5.39, 8.65], [2.66, 4.67, 10.9], [-0.03, 6.21, 13.08], [2.67, 4.66, 15.18], [-0.01, 6.22, 17.31], [-0.01, 7.76, 23.81], [-0.0, 7.76, 2.06], [1.35, 6.98, 4.26], [-1.34, 8.54, 6.45], [-0.05, 7.76, 8.66], [1.29, 6.98, 10.97], [-1.36, 8.55, 13.06], [1.33, 6.99, 15.18], [-1.36, 8.54, 17.32], [5.37, 3.1, 23.8], [5.37, 3.1, 2.06], [6.73, 2.34, 4.25], [4.03, 3.88, 6.45], [5.38, 3.16, 8.65], [6.69, 2.34, 10.9], [4.02, 3.91, 13.08], [6.7, 2.34, 15.18], [4.02, 3.89, 17.31], [4.03, 5.43, 23.8], [4.03, 5.41, 2.03], [5.38, 4.64, 4.25], [2.69, 6.2, 6.45], [4.02, 5.43, 8.65], [5.36, 4.67, 10.9], [2.67, 6.22, 13.08], [5.36, 4.66, 15.18], [2.68, 6.22, 17.31], [2.68, 7.76, 23.8], [2.68, 7.76, 2.04], [4.03, 6.91, 4.17], [1.35, 8.54, 6.46], [2.49, 7.63, 8.79], [4.01, 6.99, 10.93], [1.32, 8.55, 13.08], [4.02, 6.99, 15.18], [1.33, 8.54, 17.31], [6.71, 5.43, 23.8], [6.72, 5.43, 2.06], [8.06, 4.66, 4.25], [5.37, 6.2, 6.44], [6.72, 5.43, 8.65], [8.05, 4.66, 10.9], [5.36, 6.22, 13.07], [8.05, 4.66, 15.18], [5.36, 6.22, 17.31], [3.88, 8.61, 7.95]]}, "run_times": ["search for forms and paths on the learned potential PET-MAD, 14 runs (108 to 133 atoms): 2 to 482 s each on 8 vCPUs (AMD EPYC, Intel Xeon).", "search for forms and paths on the learned potential PET-MAD (133 atoms): 795 s on 16 vCPUs (AMD EPYC).", "force constants on the learned potential PET-MAD, from which DFT's optimiser starts, 6 runs (132 to 133 atoms): 40 to 93 s each on 8 vCPUs (AMD EPYC, Intel Xeon).", "r²SCAN relaxations of forms, paths and saddles in the DFT code, 8 runs (132 to 133 atoms): 19 to 69 s each on one H100.", "r²SCAN single point, with a search for lower electronic states, in the DFT code, 7 runs (108 to 133 atoms): 33 to 54 s each on one H100.", "PBEsol stresses of the perfect crystal, for its lattice, in the DFT code (1 atoms): 6 s on 16 vCPUs (AMD EPYC).", "PBEsol single point, with a search for lower electronic states, in the DFT code, 4 runs (132 to 133 atoms): 24 to 34 s each on one H100.", "RPBE stresses of the perfect crystal, for its lattice, in the DFT code (1 atoms): 5 s on 16 vCPUs (AMD EPYC).", "RPBE single point, with a search for lower electronic states, in the DFT code, 4 runs (132 to 133 atoms): 25 to 30 s each on one H100.", "r²SCAN single point, with a search for lower electronic states, in the DFT code, 2 runs (108 to 132 atoms): 39 to 47 s each on one H200.", "PBEsol single point, with a search for lower electronic states, in the DFT code (132 atoms): 22 s on one H200.", "RPBE single point, with a search for lower electronic states, in the DFT code (132 atoms): 23 s on one H200.", "r²SCAN relaxations of forms, paths and saddles in the DFT code, 5 runs (108 to 109 atoms): 263 to 1,301 s each on 8 vCPUs (AMD EPYC, Intel Xeon).", "PBEsol single point, with a search for lower electronic states, in the DFT code, 4 runs (108 to 109 atoms): 139 to 710 s each on 8 vCPUs (AMD EPYC, Intel Xeon).", "RPBE single point, with a search for lower electronic states, in the DFT code, 4 runs (108 to 109 atoms): 259 to 417 s each on 8 vCPUs (AMD EPYC, Intel Xeon)."]}